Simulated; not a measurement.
{"formula": "BaMg2Ni9", "space_group": "R-3m", "property": "orbital make-up of the electronic states", "method": {"name": "r²SCAN, with Löwdin's projections of the states", "program": "our DFT code", "known_error": "In our tests on 61 crystals, our DFT code and VASP agreed within 0.05 eV on a centre and 1 point on a share nine times in ten, but another choice of orbitals often changes a share by 10 to 60% of itself, and typically moves a centre by 0.1 eV, or by 0.3 for an early metal's d and 0.7 for a metal's p."}, "notes": ["Our DFT code projects the states on free atoms' orbitals, made orthogonal by Löwdin's method, and our own script averages over energy, so counts and shares are approximate.", "A shell's centre is the mean energy of the middle 80% of its filled states, over all its element's atoms, and its marks are the means around their 10% and 90% points. Its count includes its share of the bonds, so a formally empty shell has one too.", "Energies are from the Fermi level, and states are counted down to −12 eV, or −17 for Ba 5p. A shell may have gaps between its marks, so its centre is a mean and needn't be a level. Weight in a distant band can pull a mark far out, and the centre too.", "Densities of states are of both spins, and are converged to about 5%, except beside narrow peaks and in dips. Those at the Fermi level are averaged over about 0.1 eV, so beside a steep edge they take in its tail.", "The rest of the states lies in shells that aren't named, such as most elements' outer s, or in no orbital, as between the atoms. Most metals' empty p shells aren't projected on, so their neighbours' counts and shares take in part of that weight.", "The empty d shell of Ba is projected on for the shares, and not for the counts.", "The d shell of Ba is wide enough to take in part of the neighbours' states, so its weight at the Fermi level can be too high.", "These states are calculated without spin–orbit coupling, which would split Ba 5p.", "The remaining notes are on the crystal's structure and ground state.", "r²SCAN can give a metal moments that are too large, or that the real one lacks, and can choose the wrong order."], "structure": {"cell": {"a": 4.927, "c": 23.567}, "sites": [["Ba", "3a", 0, 0, 0], ["Mg", "6c", 0, 0, 0.1454], ["Ni", "3b", 0, 0, 0.5], ["Ni", "6c", 0, 0, 0.3338], ["Ni", "18h", 0.1648, 0.8352, 0.2471]], "relaxed_in": "r²SCAN", "starting_structure": "a guess, made by putting other elements into another crystal's structure, and relaxing or resizing it with learned potentials"}, "values": {"filled_shells": {"Ba 5p": {"electrons_per_atom": 5.9, "centre_eV": -12.68, "lower_mark_eV": -13.0, "upper_mark_eV": -9.8}, "Ni 3d": {"electrons_per_atom": 8.9, "centre_eV": -1.78, "lower_mark_eV": -3.3, "upper_mark_eV": -0.5}}, "states_at_the_fermi_level_per_eV_per_atom": 0.83, "mean_states_per_eV_per_atom_in_ranges_from_the_fermi_level": {"−1.5 to 0 eV": 2.08, "−0.3 to 0 eV": 1.11, "0 to 0.3 eV": 0.69, "0 to 1.5 eV": 0.51}, "shares_at_the_fermi_level_percent": {"Ni 3d": 81, "Ba 5d": 3, "the rest": 16}, "states_at_the_fermi_level_per_eV_per_atom_of_its_element": {"Ba 5d": 0.34, "Ni 3d": 0.89}}, "ground_state": {"method": "r²SCAN", "program": "our DFT code", "energy_above_hull_meV_per_atom": 100, "magnetic_order": "ferromagnetic"}, "notes_on_the_results": {"notes": ["Within 1.5 eV of the Fermi level the density of states, per eV and atom and averaged over about 0.1 eV, is highest (2.73) at −1.10 eV. Within 1.5 eV of the Fermi level it is lowest (0.33) at +1.00 eV."]}, "run_times": {"this_property": ["Our DFT code, r²SCAN single point with density of states, 2 runs (12 atoms, 9×9×9 k-mesh, 16×16×16 k-mesh for the density of states, spin-polarised): 56 s to 2.3 min each on 16 vCPUs.", "Of these, the runs added for the analysis of the shells (methods run: r²SCAN) used 15 vCPU-minutes.", "Of these, the runs added for the analysis of the Fermi level (methods run: r²SCAN) used 37 vCPU-minutes.", "A calculation may also rest on runs that weren't added for it."]}}